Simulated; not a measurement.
{"material": "Pm-3m ScAl₃(110) on Fm-3m HfO₂(110)", "family": "metals on semiconductors and insulators", "design": {"substrate": "HfO2 Fm-3m", "film": "ScAl3", "fit": 1}, "method": "One abrupt interface between two stoichiometric slabs in vacuum, at 0 K, with the film strained to the substrate. Indices are on the axes of each space group's standard setting. Each crystal was relaxed beforehand in r²SCAN+rVV10 in VASP. The learned potential PET-MAD ranked its faces and endings, and with D3 chose the arrangement, and but for magnetic metals and some other magnets set the film's thinning and inner displacements and each slab's far face, which DFT holds as they are. r²SCAN+rVV10 in our DFT code (PAW, 480 eV, dipole correction) relaxed up to 6 Å on each side of the interface, and the same atoms of each slab alone, for up to three pairs of endings. The values are those of the pair with the highest work of separation less the cost of its two cuts, which is the potential's less what the bare slabs gain in DFT. Band edges are those of the unstrained bulk crystals in HSE06, plus any spin–orbit shift from r²SCAN in VASP, lined up by the atoms' potentials in each slab's middle, and followed to the interface along any field there.", "check_against_measurements": {"summary": "The barriers were compared with published measurements on 249 pairs, whatever face was measured and with a pair's two barriers related by its measured gap, and were 0.45 eV off for electrons and 0.53 for holes (root mean square), with the largest misses on wide gaps. Their differences between two substrates under one metal beat predicting none, though for electrons only narrowly without the gaps of over 5 eV, but those between two metals on one substrate didn't: they were 0.44 eV off against 0.38, though 70% of those measured at 0.2 eV or more had the right sign. The works were compared with those of 62 pairs, mostly from liquid drops on ceramics or glass and then raised by 28% (the median by which the solid metals' calculated surface energies exceed their liquids' measured surface tensions), and were 0.76 J/m² too high on average, most of all on nitrides, SiC and diamond, and their differences were worse than predicting none (1.04 against 0.54 J/m²). The dipole is unchecked. Where two metals' barriers were calculated to differ by 0.65 eV or more, the measured difference was typically a third of that, so a ranking of metals is the calculation's, and may not hold in real contacts. The 25 electron barriers that were calculated at 0.6 eV or less, with 1.5 eV or more for holes, were 0.5 eV too low on average. About a fifth of the library was added after this comparison: most of its magnets, ordered alloys and semimetals, every crystal of over 24 atoms, and those with Pr, Nd or a noble gas. Eleven electron barriers with those metals, seven of them Cr's, were then 0.77 eV off, or 0.43 without Cr on BN, which was 2.2 eV too low. Three more were stopped unfinished.", "properties": {"electron barrier": {"bar": "missed, with an error in a change of substrate of 0.63 eV, against a bar of 0.40 and 1.31 for predicting no change", "least_change_taken_as_resolved": "0.65 eV"}, "hole barrier": {"bar": "missed, with an error in a change of substrate of 0.80 eV, against a bar of 0.40 and 1.71 for predicting no change", "least_change_taken_as_resolved": "0.8 eV"}}, "failed": {"a barrier's change between two metals on one substrate": "an error of 0.44 eV, against a bar of 0.40 and 0.38 for predicting no change", "work of separation": "an error in a change of 1.04 J/m², against a bar of 0.45 and 0.54 for predicting no change"}}, "known_limit": "Against measurements of liquid metals on crystals with a gap, this method's works of separation did worse than predicting no change. They are those of ideal, clean faces, and can be many times the measured ones, above all on diamond, SiC and nitrides. Our DFT code often warns that a k-mesh, which is shifted off Γ, lacks the crystal's symmetry. For 107 bulk crystals with that warning, the HSE06 gaps were within 0.1 eV of VASP's. Its effect on the slabs is untested.", "warnings": ["Nothing tests how far the two crystals would react in time, or whether this interface could be grown. Other faces, endings or oxygen contents can give very different values."], "caution": "Some of these results are doubtful; see the notes after them.", "substrate": {"formula": "HfO2", "space_group": "Fm-3m", "lattice_lengths_A": [5.038, 5.038, 5.038], "face": "(110)", "cells_in_the_ending": 1, "outer_planes_before_relaxing": "HfO₂, HfO₂ at 1.8 Å", "on_the_relaxed_bare_face": "each element's outermost atom lies at a depth of 0.0 Å for O and 0.3 Å for Hf", "hse06_gap_eV": 5.43, "r2scan_rvv10_gap_without_spin_orbit_coupling_eV": 4.29, "spin_orbit_coupling_included": true, "bare_ionisation_energy_eV": 6.61, "bare_electron_affinity_eV": 1.18}, "film": {"formula": "ScAl3", "space_group": "Pm-3m", "lattice_lengths_A": [4.079, 4.079, 4.079], "face": "(110)", "cells_in_the_ending": 1, "outer_planes_before_relaxing": "ScAl, Al₂ at 1.4 Å, ScAl at 2.9 Å", "on_the_relaxed_bare_face": "each element's outermost atom lies at a depth of 0.0 Å for Sc and 0.0 Å for Al", "note": "The lattice lengths are the unstrained crystal's, and the bare levels the strained film's.", "bare_work_function_eV": 3.6}, "fit": "3 cells of ScAl₃(110) on 4 of HfO₂(110), with [1-11] along [1-10], in 71.8 Å² and 180 atoms; the film is strained by +0.8% and +0.8% in the plane and −0.1% along its normal", "values": {"electron_barrier_eV": 1.03, "hole_barrier_eV": 4.4, "work_of_separation_J_per_m2": 1.6, "shortest_distance_across_A": 1.9, "interface_dipole_eV": 1.39}, "standard_errors": {}, "definitions": {"electron_barrier_eV": "The substrate's conduction edge less the Fermi level.", "hole_barrier_eV": "The Fermi level less the substrate's valence edge.", "work_of_separation_J_per_m2": "The energy to part the interface into two relaxed slabs, with the film still strained.", "shortest_distance_across_A": "The shortest distance between an atom of the substrate and one of the film.", "interface_dipole_eV": "How far joining raises the film's levels against the substrate's, from where a common vacuum level puts them."}, "search": ["the learned potential PET-MAD, with D3's dispersion, relaxed 32 placings of 2 pairs of endings, and has a work of separation of 1.98 J/m² for this one", "HfO₂ ends, before relaxing and in one cell of its face, in HfO₂, HfO₂ at 1.8 Å", "ScAl₃ ends, before relaxing and in one cell of its face, in ScAl, Al₂ at 1.4 Å, ScAl at 2.9 Å"], "other_endings": ["in the same DFT with ScAl₃ ending in Al₂, ScAl at 1.4 Å, Al₂ at 2.9 Å, which ranks 0.07 J/m² behind: electron barrier 1.29 eV, hole barrier 4.14 eV, dipole +1.60 eV and work of separation 1.53 J/m², with a bare work function of 4.07 eV for ScAl₃ and Al–O nearest across (its joined cell's furthest atom, of O, moved 1.15 Å)"], "bonding": "shortest distance across 1.90 Å (Al–O, the film's atom first); contacts within 1.17 times their covalent radii and 0.7 Å of both atoms' shortest: Al–O 2.8 per nm² at 1.90–1.95 Å, Sc–O 5.6 per nm² at 2.08–2.24 Å, Al–Hf 2.8 per nm² at 3.27–3.29 Å", "structure": {"cell_A": [[7.125, 0.0, 0.0], [0.0, 10.076, 0.0], [0.0, 0.0, 44.8]], "symbols": "Hf O O Hf O O Hf O O Hf O O Hf O O Hf O O Hf O O Hf O O Hf O O Hf O O Hf O O Hf O O Hf O O Hf O O Hf O O Hf O O Hf O O Hf O O Hf O O Hf O O Hf O O Hf O O Hf O O Hf O O Hf O O Hf O O Hf O O Hf O O Hf O O Hf O O Hf O O Hf O O Hf O O Hf O O Hf O O Hf O O Hf O O Hf O O Hf O O Hf O O Hf O O Hf O O Hf O O Hf O O Al Al Sc Al Al Al Sc Al Al Al Sc Al Al Al Sc Al Al Al Sc Al Al Al Sc Al Al Al Sc Al Al Al Sc Al Al Al Sc Al Al Al Sc Al Al Al Sc Al Al Al Sc Al", "substrate_atoms": 132, "positions_from_the_learned_potential_A": [[3.56, 10.07, 7.45], [1.78, 1.21, 7.19], [1.78, 3.82, 7.19], [1.78, 2.52, 8.84], [3.56, 3.76, 9.02], [0.0, 1.26, 9.02], [7.12, 0.0, 10.87], [1.78, 1.26, 10.8], [1.78, 3.78, 10.8], [1.78, 2.52, 12.58], [0.0, 3.78, 12.58], [3.56, 1.26, 12.58], [0.0, 0.0, 14.36], [1.78, 1.26, 14.36], [1.78, 3.78, 14.36], [1.78, 2.52, 16.14], [0.0, 3.78, 16.14], [0.0, 1.26, 16.14], [0.0, 0.0, 17.93], [1.78, 1.26, 17.93], [1.78, 3.78, 17.93], [1.78, 2.52, 19.71], [0.0, 3.78, 19.71], [0.0, 1.26, 19.71], [7.11, 10.05, 21.42], [1.78, 1.2, 21.64], [1.8, 3.74, 21.43], [1.82, 2.46, 23.24], [0.24, 3.8, 23.37], [6.9, 1.32, 23.38], [0.1, 0.03, 24.92], [1.77, 1.35, 24.98], [2.56, 3.92, 26.34], [3.56, 5.03, 7.45], [1.78, 6.25, 7.19], [1.78, 8.86, 7.19], [1.78, 7.55, 8.84], [3.56, 8.8, 9.02], [0.0, 6.3, 9.02], [7.12, 5.04, 10.87], [1.78, 6.3, 10.8], [1.78, 8.82, 10.8], [1.78, 7.56, 12.58], [0.0, 8.82, 12.58], [3.56, 6.3, 12.58], [0.0, 5.04, 14.36], [1.78, 6.3, 14.36], [1.78, 8.82, 14.36], [1.78, 7.56, 16.14], [0.0, 8.82, 16.14], [0.0, 6.3, 16.14], [0.0, 5.04, 17.93], [1.78, 6.3, 17.93], [1.78, 8.82, 17.93], [1.78, 7.56, 19.71], [0.0, 8.82, 19.71], [0.0, 6.3, 19.71], [7.12, 5.06, 21.42], [1.8, 6.25, 21.62], [1.79, 8.78, 21.42], [1.79, 7.45, 23.3], [0.2, 8.82, 23.29], [6.94, 6.37, 23.27], [7.03, 5.08, 24.91], [1.78, 6.01, 24.82], [1.64, 8.93, 25.52], [0.0, 10.07, 7.45], [5.34, 1.21, 7.19], [5.34, 3.82, 7.19], [5.35, 2.52, 8.84], [0.0, 3.76, 9.02], [3.56, 1.26, 9.02], [3.56, 0.0, 10.87], [5.34, 1.26, 10.8], [5.34, 3.78, 10.8], [5.34, 2.52, 12.58], [3.56, 3.78, 12.58], [7.12, 1.26, 12.58], [3.56, 0.0, 14.36], [5.34, 1.26, 14.36], [5.34, 3.78, 14.36], [5.34, 2.52, 16.14], [3.56, 3.78, 16.14], [3.56, 1.26, 16.14], [3.56, 0.0, 17.93], [5.34, 1.26, 17.93], [5.34, 3.78, 17.93], [5.34, 2.52, 19.71], [3.56, 3.78, 19.71], [3.56, 1.26, 19.71], [3.56, 10.05, 21.44], [5.33, 1.25, 21.44], [5.34, 3.8, 21.63], [5.3, 2.61, 23.26], [3.34, 3.84, 23.44], [3.77, 1.26, 23.43], [3.42, 10.04, 25.12], [4.55, 1.19, 26.34], [5.35, 3.76, 24.96], [0.0, 5.03, 7.45], [5.34, 6.25, 7.19], [5.34, 8.86, 7.19], [5.35, 7.55, 8.84], [0.0, 8.8, 9.02], [3.56, 6.3, 9.02], [3.56, 5.04, 10.87], [5.34, 6.3, 10.8], [5.34, 8.82, 10.8], [5.34, 7.56, 12.58], [3.56, 8.82, 12.58], [7.12, 6.3, 12.58], [3.56, 5.04, 14.36], [5.34, 6.3, 14.36], [5.34, 8.82, 14.36], [5.34, 7.56, 16.14], [3.56, 8.82, 16.14], [3.56, 6.3, 16.14], [3.56, 5.04, 17.93], [5.34, 6.3, 17.93], [5.34, 8.82, 17.93], [5.34, 7.56, 19.71], [3.56, 8.82, 19.71], [3.56, 6.3, 19.71], [3.57, 5.06, 21.43], [5.34, 6.27, 21.4], [5.33, 8.82, 21.63], [5.34, 7.71, 23.36], [3.33, 8.83, 23.38], [3.79, 6.34, 23.36], [3.68, 5.13, 25.1], [5.48, 6.27, 25.47], [5.34, 9.17, 24.83], [1.14, 6.79, 37.61], [3.62, 5.04, 37.61], [1.19, 4.24, 36.2], [5.94, 5.92, 36.43], [3.57, 5.07, 34.81], [1.18, 6.76, 34.82], [5.94, 5.92, 33.37], [1.19, 4.23, 33.35], [1.17, 6.75, 31.91], [3.57, 5.05, 31.92], [1.21, 4.22, 30.46], [5.96, 5.9, 30.49], [3.61, 5.13, 29.05], [1.22, 6.74, 29.05], [5.92, 6.04, 27.61], [1.14, 4.36, 27.52], [3.51, 0.08, 37.61], [6.0, 8.4, 37.61], [3.56, 7.59, 36.2], [1.19, 9.27, 36.43], [5.95, 8.43, 34.81], [3.55, 0.05, 34.82], [1.19, 9.27, 33.37], [3.56, 7.59, 33.35], [3.55, 0.06, 31.92], [5.95, 8.44, 31.92], [3.56, 7.6, 30.6], [1.17, 9.29, 30.5], [5.9, 8.45, 29.05], [3.51, 10.07, 29.06], [1.2, 9.17, 27.63], [3.56, 7.6, 27.77], [5.89, 3.43, 37.61], [1.25, 1.68, 37.61], [5.94, 0.88, 36.2], [3.56, 2.56, 36.43], [1.2, 1.71, 34.81], [5.93, 3.4, 34.82], [3.56, 2.56, 33.37], [5.94, 0.88, 33.35], [5.93, 3.4, 31.88], [1.19, 1.71, 31.89], [5.91, 0.9, 30.46], [3.56, 2.56, 30.45], [1.19, 1.72, 28.97], [5.93, 3.41, 28.96], [3.56, 2.56, 27.5], [5.98, 0.76, 27.52]], "relaxed_positions_A": [[3.56, 10.07, 7.45], [1.78, 1.21, 7.19], [1.78, 3.82, 7.19], [1.78, 2.52, 8.84], [3.56, 3.76, 9.02], [0.0, 1.26, 9.02], [7.12, 0.0, 10.87], [1.78, 1.26, 10.8], [1.78, 3.78, 10.8], [1.78, 2.52, 12.58], [0.0, 3.78, 12.58], [3.56, 1.26, 12.58], [0.0, 0.0, 14.36], [1.78, 1.26, 14.36], [1.78, 3.78, 14.36], [1.78, 2.52, 16.14], [0.0, 3.78, 16.14], [0.0, 1.26, 16.14], [0.0, 0.0, 17.93], [1.78, 1.26, 17.93], [1.78, 3.78, 17.93], [1.78, 2.52, 19.71], [0.0, 3.78, 19.71], [0.0, 1.26, 19.71], [7.07, 10.04, 21.46], [1.75, 1.13, 21.63], [1.79, 3.66, 21.41], [1.83, 2.47, 23.21], [0.28, 3.9, 23.38], [6.87, 1.43, 23.34], [0.1, 0.17, 24.93], [1.82, 1.39, 24.94], [2.48, 4.01, 26.19], [3.56, 5.03, 7.45], [1.78, 6.25, 7.19], [1.78, 8.86, 7.19], [1.78, 7.55, 8.84], [3.56, 8.8, 9.02], [0.0, 6.3, 9.02], [7.12, 5.04, 10.87], [1.78, 6.3, 10.8], [1.78, 8.82, 10.8], [1.78, 7.56, 12.58], [0.0, 8.82, 12.58], [3.56, 6.3, 12.58], [0.0, 5.04, 14.36], [1.78, 6.3, 14.36], [1.78, 8.82, 14.36], [1.78, 7.56, 16.14], [0.0, 8.82, 16.14], [0.0, 6.3, 16.14], [0.0, 5.04, 17.93], [1.78, 6.3, 17.93], [1.78, 8.82, 17.93], [1.78, 7.56, 19.71], [0.0, 8.82, 19.71], [0.0, 6.3, 19.71], [7.12, 5.04, 21.47], [1.8, 6.18, 21.61], [1.81, 8.69, 21.42], [1.78, 7.52, 23.25], [0.19, 8.92, 23.29], [6.92, 6.46, 23.15], [7.07, 5.22, 24.87], [1.77, 6.16, 24.78], [1.54, 9.02, 25.52], [0.0, 10.07, 7.45], [5.34, 1.21, 7.19], [5.34, 3.82, 7.19], [5.35, 2.52, 8.84], [0.0, 3.76, 9.02], [3.56, 1.26, 9.02], [3.56, 0.0, 10.87], [5.34, 1.26, 10.8], [5.34, 3.78, 10.8], [5.34, 2.52, 12.58], [3.56, 3.78, 12.58], [7.12, 1.26, 12.58], [3.56, 0.0, 14.36], [5.34, 1.26, 14.36], [5.34, 3.78, 14.36], [5.34, 2.52, 16.14], [3.56, 3.78, 16.14], [3.56, 1.26, 16.14], [3.56, 0.0, 17.93], [5.34, 1.26, 17.93], [5.34, 3.78, 17.93], [5.34, 2.52, 19.71], [3.56, 3.78, 19.71], [3.56, 1.26, 19.71], [3.58, 10.04, 21.53], [5.35, 1.04, 21.32], [5.35, 3.61, 21.66], [5.23, 2.69, 23.43], [3.32, 3.92, 23.41], [3.74, 1.35, 23.28], [3.42, 10.05, 25.26], [4.62, 1.45, 26.08], [5.32, 4.01, 24.94], [0.0, 5.03, 7.45], [5.34, 6.25, 7.19], [5.34, 8.86, 7.19], [5.35, 7.55, 8.84], [0.0, 8.8, 9.02], [3.56, 6.3, 9.02], [3.56, 5.04, 10.87], [5.34, 6.3, 10.8], [5.34, 8.82, 10.8], [5.34, 7.56, 12.58], [3.56, 8.82, 12.58], [7.12, 6.3, 12.58], [3.56, 5.04, 14.36], [5.34, 6.3, 14.36], [5.34, 8.82, 14.36], [5.34, 7.56, 16.14], [3.56, 8.82, 16.14], [3.56, 6.3, 16.14], [3.56, 5.04, 17.93], [5.34, 6.3, 17.93], [5.34, 8.82, 17.93], [5.34, 7.56, 19.71], [3.56, 8.82, 19.71], [3.56, 6.3, 19.71], [3.58, 5.03, 21.52], [5.34, 6.03, 21.25], [5.3, 8.64, 21.64], [5.34, 7.79, 23.56], [3.31, 8.93, 23.44], [3.8, 6.43, 23.29], [3.65, 5.35, 25.18], [5.57, 6.5, 25.36], [5.35, 9.33, 24.84], [1.12, 6.9, 37.51], [3.6, 5.14, 37.51], [1.17, 4.34, 36.11], [5.92, 6.02, 36.34], [3.56, 5.17, 34.71], [1.16, 6.87, 34.72], [5.92, 6.02, 33.27], [1.17, 4.34, 33.26], [1.17, 6.86, 31.8], [3.55, 5.17, 31.81], [1.2, 4.32, 30.35], [5.94, 6.0, 30.39], [3.6, 5.22, 28.94], [1.22, 6.82, 28.89], [5.91, 6.11, 27.54], [1.13, 4.42, 27.45], [3.5, 0.18, 37.51], [5.98, 8.5, 37.51], [3.55, 7.7, 36.11], [1.17, 9.38, 36.34], [5.93, 8.53, 34.71], [3.54, 0.15, 34.72], [1.17, 9.38, 33.27], [3.55, 7.7, 33.26], [3.55, 0.16, 31.82], [5.92, 8.54, 31.8], [3.54, 7.71, 30.42], [1.15, 9.4, 30.41], [5.86, 8.58, 28.88], [3.52, 10.19, 28.9], [1.18, 9.29, 27.59], [3.54, 7.68, 27.51], [5.87, 3.54, 37.51], [1.23, 1.78, 37.51], [5.92, 0.98, 36.11], [3.55, 2.66, 36.34], [1.18, 1.82, 34.71], [5.91, 3.51, 34.72], [3.55, 2.66, 33.27], [5.92, 0.98, 33.26], [5.9, 3.51, 31.78], [1.18, 1.82, 31.78], [5.89, 1.0, 30.35], [3.55, 2.66, 30.35], [1.17, 1.84, 28.87], [5.92, 3.49, 28.87], [3.54, 2.68, 27.38], [5.94, 0.96, 27.43]], "largest_force_eV_per_A": 0.043}, "notes_on_the_results": {"warnings": ["The joined cell has rearranged, moving an atom of O in HfO₂ by 1.3 Å, and another search could end elsewhere.", "The crystals have begun to react or mix, and the values include that. These atoms have lost at least half of their shortest bonds to their own crystal, and are bonded to the other: 2 O of HfO₂ (from Hf to Al)."]}, "run_times": ["structure search with the learned potential PET-MAD and D3 (180 atoms): 715 s on 16 vCPUs (AMD EPYC).", "r²SCAN+rVV10 potentials and edges of a bulk crystal in our DFT code (3 atoms): 7 s on 16 vCPUs (Intel Xeon).", "HSE06 band edges of a bulk crystal in our DFT code (3 atoms): 8 s on 16 vCPUs (Intel Xeon).", "r²SCAN+rVV10 relaxation of a slab in our DFT code, 5 runs (48 to 180 atoms): 26 to 1,154 s each on 16 vCPUs (Intel Xeon).", "r²SCAN+rVV10 single point of a slab in our DFT code, 2 runs (180 atoms): 279 to 284 s each on 60 vCPUs (AMD EPYC).", "r²SCAN+rVV10 single point of a slab in our DFT code, 3 runs (48 to 132 atoms): 50 to 455 s each on 16 vCPUs (Intel Xeon)."]}